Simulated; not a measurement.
{"material": "Fd-3m LaPt₂(111) on R-3 ZnSnF₆(01-12)", "family": "metals on semiconductors and insulators", "design": {"substrate": "ZnSnF6", "film": "LaPt2", "fit": 1}, "method": "One abrupt interface between two stoichiometric slabs in vacuum, at 0 K, with the film strained to the substrate. Indices are on the axes of each space group's standard setting. Each crystal was relaxed beforehand in r²SCAN+rVV10 in VASP. The learned potential PET-MAD ranked its faces and endings, and with D3 chose the arrangement, and but for magnetic metals and some other magnets set the film's thinning and inner displacements and each slab's far face, which DFT holds as they are. r²SCAN+rVV10 in our DFT code (PAW, 480 eV, dipole correction) relaxed up to 6 Å on each side of the interface, and the same atoms of each slab alone, for up to three pairs of endings. The values are those of the pair with the highest work of separation less the cost of its two cuts, which is the potential's less what the bare slabs gain in DFT. Band edges are those of the unstrained bulk crystals in HSE06, plus any spin–orbit shift from r²SCAN in VASP, lined up by the atoms' potentials in each slab's middle, and followed to the interface along any field there.", "check_against_measurements": {"summary": "The barriers were compared with published measurements on 249 pairs, whatever face was measured and with a pair's two barriers related by its measured gap, and were 0.45 eV off for electrons and 0.53 for holes (root mean square), with the largest misses on wide gaps. Their differences between two substrates under one metal beat predicting none, though for electrons only narrowly without the gaps of over 5 eV, but those between two metals on one substrate didn't: they were 0.44 eV off against 0.38, though 70% of those measured at 0.2 eV or more had the right sign. The works were compared with those of 62 pairs, mostly from liquid drops on ceramics or glass and then raised by 28% (the median by which the solid metals' calculated surface energies exceed their liquids' measured surface tensions), and were 0.76 J/m² too high on average, most of all on nitrides, SiC and diamond, and their differences were worse than predicting none (1.04 against 0.54 J/m²). The dipole is unchecked. Where two metals' barriers were calculated to differ by 0.65 eV or more, the measured difference was typically a third of that, so a ranking of metals is the calculation's, and may not hold in real contacts. The 25 electron barriers that were calculated at 0.6 eV or less, with 1.5 eV or more for holes, were 0.5 eV too low on average. About a fifth of the library was added after this comparison: most of its magnets, ordered alloys and semimetals, every crystal of over 24 atoms, and those with Pr, Nd or a noble gas. Eleven electron barriers with those metals, seven of them Cr's, were then 0.77 eV off, or 0.43 without Cr on BN, which was 2.2 eV too low. Three more were stopped unfinished.", "properties": {"electron barrier": {"bar": "missed, with an error in a change of substrate of 0.63 eV, against a bar of 0.40 and 1.31 for predicting no change", "least_change_taken_as_resolved": "0.65 eV"}, "hole barrier": {"bar": "missed, with an error in a change of substrate of 0.80 eV, against a bar of 0.40 and 1.71 for predicting no change", "least_change_taken_as_resolved": "0.8 eV"}}, "failed": {"a barrier's change between two metals on one substrate": "an error of 0.44 eV, against a bar of 0.40 and 0.38 for predicting no change", "work of separation": "an error in a change of 1.04 J/m², against a bar of 0.45 and 0.54 for predicting no change"}}, "known_limit": "Against measurements of liquid metals on crystals with a gap, this method's works of separation did worse than predicting no change. They are those of ideal, clean faces, and can be many times the measured ones, above all on diamond, SiC and nitrides. Our DFT code often warns that a k-mesh, which is shifted off Γ, lacks the crystal's symmetry. For 107 bulk crystals with that warning, the HSE06 gaps were within 0.1 eV of VASP's. Its effect on the slabs is untested.", "warnings": ["Nothing tests how far the two crystals would react in time, or whether this interface could be grown. Other faces, endings or oxygen contents can give very different values."], "caution": "Some of these results are doubtful; see the notes after them.", "substrate": {"formula": "ZnSnF6", "space_group": "R-3", "lattice_lengths_A": [5.0, 5.0, 13.991], "face": "(01-12)", "cells_in_the_ending": 1, "outer_planes_before_relaxing": "F, F₂ at 1.3 Å, ZnSn at 1.8 Å, F₂ at 2.4 Å (the cut goes through a plane of F₂, and leaves it partly filled, with F)", "on_the_relaxed_bare_face": "each element's outermost atom lies at a depth of 0.0 Å for F, 1.7 Å for Sn and 2.0 Å for Zn", "hse06_gap_eV": 6.33, "r2scan_rvv10_gap_without_spin_orbit_coupling_eV": 4.55, "spin_orbit_coupling_included": true, "bare_ionisation_energy_eV": 11.96, "bare_electron_affinity_eV": 5.64}, "film": {"formula": "LaPt2", "space_group": "Fd-3m", "lattice_lengths_A": [7.801, 7.801, 7.801], "face": "(111)", "cells_in_the_ending": 1, "outer_planes_before_relaxing": "La, Pt at 0.6 Å, La at 1.1 Å, Pt₃ at 2.8 Å", "on_the_relaxed_bare_face": "each element's outermost atom lies at a depth of 0.0 Å for La and 0.5 Å for Pt", "note": "The lattice lengths are the unstrained crystal's, and the bare levels the strained film's.", "bare_work_function_eV": 3.4}, "fit": "2 cells of LaPt₂(111) on 2 of ZnSnF₆(01-12), with [10-1] along [01-1-1], in 54.8 Å² and 116 atoms; the film is strained by +4.7% and −0.6% in the plane and −1.6% along its normal", "values": {"electron_barrier_eV": -0.04, "hole_barrier_eV": 6.36, "work_of_separation_J_per_m2": 3.32, "shortest_distance_across_A": 2.31, "interface_dipole_eV": -2.2}, "standard_errors": {"work_of_separation_J_per_m2": 0.05, "electron_barrier_eV": 0.2, "hole_barrier_eV": 0.2, "interface_dipole_eV": 0.59, "shortest_distance_across_A": 0.01}, "definitions": {"electron_barrier_eV": "The substrate's conduction edge less the Fermi level.", "hole_barrier_eV": "The Fermi level less the substrate's valence edge.", "work_of_separation_J_per_m2": "The energy to part the interface into two relaxed slabs, with the film still strained.", "shortest_distance_across_A": "The shortest distance between an atom of the substrate and one of the film.", "interface_dipole_eV": "How far joining raises the film's levels against the substrate's, from where a common vacuum level puts them.", "standard_errors": "Rough allowances for tied endings, a field in a slab, charge in r²SCAN's bands or a semimetal's gap on the k-mesh. They aren't statistical, and leave out the method's own error."}, "search": ["the learned potential PET-MAD, with D3's dispersion, relaxed 48 placings of 3 pairs of endings, and has a work of separation of 3.33 J/m² for this one", "ZnSnF₆ ends, before relaxing and in one cell of its face, in F, F₂ at 1.3 Å, ZnSn at 1.8 Å, F₂ at 2.4 Å (the cut goes through a plane of F₂, and leaves it partly filled, with F)", "LaPt₂ ends, before relaxing and in one cell of its face, in La, Pt at 0.6 Å, La at 1.1 Å, Pt₃ at 2.8 Å"], "other_endings": ["in the same DFT with LaPt₂ ending in La, Pt₃ at 1.7 Å, which ranks 0.07 J/m² behind: electron barrier 0.05 eV, hole barrier 6.28 eV, dipole −3.31 eV and work of separation 3.22 J/m², with a bare work function of 2.37 eV for LaPt₂ and La–F nearest across (its joined cell's furthest atom, of La, moved 3.87 Å; less sure, for charge in r²SCAN's own bands, a rearranged joined cell and the start of a reaction or of mixing)", "another pair of endings ties with the first, in this ranking or in the potential's alone, so its values could have come first"], "bonding": "shortest distance across 2.31 Å (La–F, the film's atom first); contacts within 1.17 times their covalent radii and 0.7 Å of both atoms' shortest: La–F 21.9 per nm² at 2.31–2.94 Å", "structure": {"cell_A": [[0.0, 5.485, 0.0], [-10.0, 0.0, 0.0], [0.0, 0.0, 44.8]], "symbols": "F F F Zn Sn F F F F F F Zn Sn F F F F F F Zn Sn F F F F F F Zn Sn F F F F F F Zn Sn F F F F F F Zn Sn F F F F F F Zn Sn F F F F F F Zn Sn F F F F F F Zn Sn F F F F F F Zn Sn F F F Pt Pt Pt La Pt La Pt Pt Pt La Pt La Pt Pt Pt La Pt La Pt Pt Pt La Pt La Pt Pt Pt La Pt La Pt Pt Pt La Pt La", "substrate_atoms": 80, "positions_from_the_learned_potential_A": [[-1.79, 4.76, 6.53], [-3.51, 2.9, 7.78], [-4.15, 0.16, 7.84], [-9.99, 1.8, 8.47], [-2.52, 4.57, 8.27], [-0.96, 3.46, 8.85], [-1.63, 0.79, 8.87], [-3.17, 4.37, 10.14], [-4.21, 1.62, 10.29], [-0.87, 5.19, 11.52], [-1.59, 2.42, 11.53], [-2.5, 4.13, 12.08], [-0.0, 1.39, 12.08], [-3.39, 0.37, 12.62], [-4.13, 3.08, 12.62], [-0.74, 1.16, 13.9], [-1.76, 3.89, 13.94], [-3.37, 1.98, 15.21], [-4.11, 4.69, 15.22], [-0.0, 0.93, 15.76], [-2.5, 3.67, 15.76], [-0.89, 2.65, 16.3], [-1.63, 5.36, 16.31], [-3.24, 3.44, 17.58], [-4.26, 0.69, 17.62], [-0.87, 4.26, 18.89], [-1.61, 1.48, 18.9], [-2.53, 3.21, 19.36], [-0.02, 0.47, 19.39], [-3.41, 4.9, 20.01], [-4.13, 2.14, 20.04], [-0.61, 0.22, 21.32], [-1.63, 3.01, 21.14], [-3.14, 0.73, 22.38], [-3.9, 3.38, 22.79], [-4.61, 5.19, 23.08], [-2.1, 2.37, 22.98], [-9.97, 0.17, 24.0], [-1.42, 3.74, 25.6], [-1.66, 1.16, 26.29], [-6.79, 4.76, 6.53], [-8.51, 2.9, 7.78], [-9.15, 0.16, 7.84], [-4.99, 1.8, 8.47], [-7.52, 4.57, 8.27], [-5.96, 3.46, 8.85], [-6.63, 0.79, 8.87], [-8.17, 4.37, 10.14], [-9.21, 1.62, 10.29], [-5.87, 5.19, 11.52], [-6.59, 2.42, 11.53], [-7.5, 4.13, 12.08], [-5.0, 1.39, 12.08], [-8.39, 0.37, 12.62], [-9.13, 3.08, 12.62], [-5.74, 1.16, 13.9], [-6.76, 3.89, 13.94], [-8.37, 1.98, 15.21], [-9.11, 4.69, 15.22], [-5.0, 0.93, 15.76], [-7.5, 3.67, 15.76], [-5.89, 2.65, 16.3], [-6.63, 5.36, 16.31], [-8.24, 3.44, 17.58], [-9.26, 0.69, 17.62], [-5.87, 4.26, 18.89], [-6.61, 1.48, 18.9], [-7.5, 3.19, 19.38], [-4.99, 0.46, 19.41], [-8.53, 4.82, 20.19], [-9.09, 2.1, 20.01], [-5.59, 0.28, 21.35], [-6.82, 3.22, 21.29], [-7.99, 0.9, 22.35], [-8.65, 3.25, 23.37], [-9.14, 4.87, 22.37], [-6.55, 2.22, 23.03], [-3.97, 5.44, 25.0], [-6.27, 4.63, 23.99], [-7.48, 1.62, 25.68], [-8.54, 3.78, 38.25], [-8.55, 1.0, 38.25], [-5.96, 2.39, 38.27], [-6.04, 5.13, 37.33], [-7.62, 2.38, 36.13], [-9.3, 5.13, 35.67], [-6.75, 1.01, 33.98], [-6.76, 3.76, 33.98], [-9.26, 2.38, 33.97], [-9.29, 5.13, 32.29], [-5.87, 5.14, 31.81], [-7.56, 2.37, 31.36], [-5.06, 3.74, 29.67], [-5.03, 0.98, 29.53], [-7.56, 5.13, 29.71], [-7.51, 2.31, 28.05], [-8.8, 4.76, 27.36], [-5.87, 5.11, 26.35], [-3.54, 1.04, 38.25], [-3.55, 3.74, 38.25], [-0.96, 5.13, 38.27], [-1.04, 2.39, 37.33], [-2.62, 5.13, 36.13], [-4.3, 2.39, 35.67], [-1.75, 3.76, 33.98], [-1.76, 1.01, 33.98], [-4.26, 5.12, 33.97], [-4.29, 2.38, 32.29], [-0.9, 2.36, 31.77], [-2.56, 5.13, 31.08], [-0.07, 0.94, 29.53], [-0.1, 3.69, 29.56], [-2.6, 2.33, 29.57], [-2.19, 4.75, 27.47], [-4.63, 2.63, 27.34], [-9.81, 2.06, 25.33]], "relaxed_positions_A": [[-1.79, 4.76, 6.53], [-3.51, 2.9, 7.78], [-4.15, 0.16, 7.84], [-9.99, 1.8, 8.47], [-2.52, 4.57, 8.27], [-0.96, 3.46, 8.85], [-1.63, 0.79, 8.87], [-3.17, 4.37, 10.14], [-4.21, 1.62, 10.29], [-0.87, 5.19, 11.52], [-1.59, 2.42, 11.53], [-2.5, 4.13, 12.08], [0.0, 1.39, 12.08], [-3.39, 0.37, 12.62], [-4.13, 3.08, 12.62], [-0.74, 1.16, 13.9], [-1.76, 3.89, 13.94], [-3.37, 1.98, 15.21], [-4.11, 4.69, 15.22], [0.0, 0.93, 15.76], [-2.5, 3.67, 15.76], [-0.89, 2.65, 16.3], [-1.63, 5.36, 16.31], [-3.24, 3.44, 17.58], [-4.26, 0.69, 17.62], [-0.87, 4.26, 18.89], [-1.61, 1.48, 18.9], [-2.48, 3.2, 19.47], [-0.01, 0.48, 19.42], [-3.4, 4.88, 20.0], [-4.11, 2.15, 19.97], [-0.72, 0.17, 21.26], [-1.44, 3.0, 21.44], [-3.36, 0.91, 22.24], [-3.9, 3.54, 22.71], [-4.81, 5.27, 22.96], [-2.35, 2.33, 23.32], [-10.88, -1.12, 23.72], [0.1, 2.62, 25.97], [-1.69, 0.29, 25.99], [-6.79, 4.76, 6.53], [-8.51, 2.9, 7.78], [-9.15, 0.16, 7.84], [-4.99, 1.8, 8.47], [-7.52, 4.57, 8.27], [-5.96, 3.46, 8.85], [-6.63, 0.79, 8.87], [-8.17, 4.37, 10.14], [-9.21, 1.62, 10.29], [-5.87, 5.19, 11.52], [-6.59, 2.42, 11.53], [-7.5, 4.13, 12.08], [-5.0, 1.39, 12.08], [-8.39, 0.37, 12.62], [-9.13, 3.08, 12.62], [-5.74, 1.16, 13.9], [-6.76, 3.89, 13.94], [-8.37, 1.98, 15.21], [-9.11, 4.69, 15.22], [-5.0, 0.93, 15.76], [-7.5, 3.67, 15.76], [-5.89, 2.65, 16.3], [-6.63, 5.36, 16.31], [-8.24, 3.44, 17.58], [-9.26, 0.69, 17.62], [-5.87, 4.26, 18.89], [-6.61, 1.48, 18.9], [-7.46, 3.19, 19.42], [-4.98, 0.46, 19.42], [-8.56, 4.77, 20.15], [-9.09, 2.12, 20.08], [-5.75, 0.2, 21.24], [-6.82, 3.18, 21.28], [-8.5, -0.14, 22.89], [-8.75, 2.6, 23.12], [-9.72, 4.05, 22.06], [-6.6, 2.3, 23.15], [-4.3, 5.95, 24.71], [-6.27, 4.23, 23.92], [-7.36, 1.8, 25.32], [-8.51, 4.13, 38.24], [-8.51, 1.35, 38.25], [-5.92, 2.74, 38.27], [-6.0, 5.48, 37.33], [-7.59, 2.73, 36.13], [-9.27, 5.48, 35.66], [-6.71, 1.36, 33.98], [-6.72, 4.11, 33.97], [-9.22, 2.73, 33.97], [-9.25, 5.48, 32.28], [-5.83, 5.49, 31.84], [-7.54, 2.72, 31.19], [-5.12, 4.1, 29.69], [-5.13, 1.37, 29.59], [-7.53, 5.48, 29.76], [-7.85, 2.66, 27.58], [-8.77, 5.3, 27.46], [-5.43, 5.55, 26.71], [-3.51, 1.39, 38.24], [-3.51, 4.09, 38.25], [-0.92, 5.48, 38.27], [-1.0, 2.74, 37.33], [-2.59, 5.47, 36.13], [-4.27, 2.74, 35.66], [-1.71, 4.11, 33.98], [-1.72, 1.36, 33.97], [-4.22, 5.47, 33.97], [-4.25, 2.73, 32.28], [-0.87, 2.71, 31.78], [-2.53, 5.47, 30.86], [-0.01, 1.32, 29.56], [-0.04, 4.06, 29.58], [-2.63, 2.7, 29.63], [-1.67, 3.73, 27.07], [-4.53, 2.91, 27.42], [-9.55, 0.57, 24.85]], "largest_force_eV_per_A": 0.039}, "notes_on_the_results": {"warnings": ["ZnSnF₆'s bare levels, and so the dipole, are those of its partly filled plane, and may be far from a real surface's. So may the line-up, where the crystals hardly bond.", "The Fermi level has reached r²SCAN's own conduction band, whose carriers hold it back, so the barriers are less sure. The edges are read just behind the relaxed atoms.", "A negative barrier's size isn't reliable, since the edges were corrected after the charge had settled, and the k-mesh misses the band's extremum. It means that there is little or no barrier, and that the other is about the gap.", "The joined cell has rearranged, moving an atom of F in ZnSnF₆ by 3.4 Å and an atom of La in LaPt₂ by 3.2 Å, and another search could end elsewhere.", "The crystals have begun to react or mix, and the values include that. These atoms have lost at least half of their shortest bonds to their own crystal, and are bonded to the other: 4 F of ZnSnF₆ (from Sn to La) and 1 La of LaPt₂ (from Pt to F)."]}, "run_times": ["structure search with the learned potential PET-MAD and D3 (116 atoms): 451 s on 16 vCPUs (AMD EPYC).", "r²SCAN+rVV10 potentials and edges of a bulk crystal in our DFT code (8 atoms): 4 s on 16 vCPUs (AMD EPYC).", "HSE06 band edges of a bulk crystal in our DFT code (8 atoms): 13 s on 16 vCPUs (AMD EPYC).", "r²SCAN+rVV10 relaxation of a slab in our DFT code, 5 runs (36 to 116 atoms): 58 to 1,950 s each on 16 vCPUs (Intel Xeon).", "r²SCAN+rVV10 single point of a slab in our DFT code, 4 runs (36 to 116 atoms): 75 to 551 s each on 16 vCPUs (Intel Xeon).", "r²SCAN+rVV10 relaxation of a slab in our DFT code (36 atoms): 652 s on 16 vCPUs (Intel Xeon).", "r²SCAN+rVV10 single point of a slab in our DFT code (36 atoms): 181 s on 16 vCPUs (Intel Xeon)."]}